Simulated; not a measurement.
{"material": "AgCd", "structure_type": "space group Pm-3m", "space_group": "Pm-3m (221)", "method": "Plane-wave PAW DFT in our DFT code, on a perfect, fully ordered crystal. r²SCAN, PBEsol and RPBE each relaxed it at 0 K within its space group, and searched its primitive cell for a lower electronic or magnetic state. Each keeps its own lattice. The main method is r²SCAN, whose lattice and moments any further method takes, with no such search. Spin–orbit coupling is left out unless it's named. The values are thermal means at 295 K over the interpolated bands' Fermi surface, of both spins. ρλ is the resistivity times the mean free path if every state has the same path, and at equal specularity and reflection a lower one usually means that walls and grain boundaries cost less. Its mean is that of the mean conductivity. The ballistic conductance is per area of the named plane. Sheets are counted in the double-zone scheme where the space group sticks bands together. VASP's values are at 0 K, by linear tetrahedra on its own bands. These values have no lab check of their own.", "conventional_cell_by_method": {"r²SCAN": {"a_A": 3.3454}, "PBEsol": {"a_A": 3.3086}, "RPBE": {"a_A": 3.4396}}, "primitive_cell_in_r²SCAN": {"vectors_A": [[3.3454, 0.0, 0.0], [0.0, 3.3454, 0.0], [0.0, 0.0, 3.3454]], "fractional_sites": [["Ag", 0.0, 0.0, 0.0], ["Cd", 0.5, 0.5, 0.5]]}, "doubts": ["Some of these results are doubtful; see the notes after them."], "by_method": {"r²SCAN": {"rho_lambda_1e-16_ohm_m2": 9.09, "ballistic_conductance_1e15_S_m2": {"(001)": 0.828, "(110)": 0.804, "(111)": 0.854, "mean over all planes": 0.826}, "area_of_both_spins_per_A2": 33.6, "mean_speed_1e5_m_s": 16.0, "states_per_eV_and_atom": 0.247}, "PBEsol": {"rho_lambda_1e-16_ohm_m2": 8.91, "ballistic_conductance_1e15_S_m2": {"(001)": 0.847, "(110)": 0.82, "(111)": 0.869, "mean over all planes": 0.842}, "area_of_both_spins_per_A2": 34.3, "mean_speed_1e5_m_s": 15.5, "states_per_eV_and_atom": 0.252}, "RPBE": {"rho_lambda_1e-16_ohm_m2": 9.43, "ballistic_conductance_1e15_S_m2": {"(001)": 0.801, "(110)": 0.777, "(111)": 0.822, "mean over all planes": 0.796}, "area_of_both_spins_per_A2": 32.4, "mean_speed_1e5_m_s": 15.0, "states_per_eV_and_atom": 0.276}, "r²SCAN with spin–orbit coupling": {"rho_lambda_1e-16_ohm_m2": 9.09, "ballistic_conductance_1e15_S_m2": {"(001)": 0.828, "(110)": 0.804, "(111)": 0.853, "mean over all planes": 0.825}, "area_of_both_spins_per_A2": 33.6, "mean_speed_1e5_m_s": 16.0, "states_per_eV_and_atom": 0.247}, "LAK": {"rho_lambda_1e-16_ohm_m2": 9.13, "ballistic_conductance_1e15_S_m2": {"(001)": 0.822, "(110)": 0.801, "(111)": 0.851, "mean over all planes": 0.822}, "area_of_both_spins_per_A2": 33.5, "mean_speed_1e5_m_s": 16.0, "states_per_eV_and_atom": 0.246}, "TASK": {"rho_lambda_1e-16_ohm_m2": 9.03, "ballistic_conductance_1e15_S_m2": {"(001)": 0.834, "(110)": 0.81, "(111)": 0.859, "mean over all planes": 0.831}, "area_of_both_spins_per_A2": 33.9, "mean_speed_1e5_m_s": 17.2, "states_per_eV_and_atom": 0.231}, "HSE06": {"rho_lambda_1e-16_ohm_m2": 9.17, "ballistic_conductance_1e15_S_m2": {"(001)": 0.818, "(110)": 0.797, "(111)": 0.847, "mean over all planes": 0.818}, "area_of_both_spins_per_A2": 33.4, "mean_speed_1e5_m_s": 17.4, "states_per_eV_and_atom": 0.226}, "r²SCAN in VASP": {"rho_lambda_1e-16_ohm_m2": 9.08, "ballistic_conductance_1e15_S_m2": {"(001)": 0.83, "(110)": 0.799, "(111)": 0.85, "mean over all planes": 0.826}, "area_of_both_spins_per_A2": 33.7, "mean_speed_1e5_m_s": 16.0, "states_per_eV_and_atom": 0.248}}, "mean_rho_lambda": {"range_across_methods_as_percent_of_their_mean": 5.7, "over_copper's_in_the_same_functional": {"r²SCAN": 1.38, "PBEsol": 1.37, "RPBE": 1.36, "r²SCAN with spin–orbit coupling": 1.38, "LAK": 1.38, "TASK": 1.37, "HSE06": 1.39, "r²SCAN in VASP": 1.38}}, "sheets_in_r²SCAN_at_0_K_with_at_least_1_percent_of_the_area": [{"copies": 1, "form": "open", "percent_of_the_area": 86.0, "mean_speed_1e5_m_s": 15.9}, {"copies": 1, "form": "closed, around holes", "percent_of_the_area": 14.0, "mean_speed_1e5_m_s": 16.3}], "percent_of_the_projected_states_within_0.1_eV_of_the_Fermi_level_in_r²SCAN": {"Ag s": 21, "Ag p": 24, "Ag d": 7, "Cd s": 19, "Cd p": 28, "Cd d": 1}, "notes_on_the_results": {"doubts": ["Its lattice has imaginary harmonic phonons at 295 K in r²SCAN, PBEsol, RPBE and r²SCAN with spin–orbit coupling, of up to 2.2i meV. Whether the real crystal keeps this structure wasn't calculated."]}, "run_times": ["r²SCAN relaxation of the crystal, with a search for lower electronic states, in our DFT code (2 atoms): 18 s on 32 vCPUs (Intel Xeon).", "PBEsol relaxation of the crystal, with a search for lower electronic states, in our DFT code (2 atoms): 11 s on 32 vCPUs (AMD EPYC).", "RPBE relaxation of the crystal, with a search for lower electronic states, in our DFT code (2 atoms): 13 s on 32 vCPUs (AMD EPYC 9755).", "r²SCAN Fermi surface, in our DFT code (2 atoms): 8 s on 16 vCPUs (Intel Xeon 6975P-C).", "PBEsol Fermi surface, in our DFT code (2 atoms): 8 s on 16 vCPUs (Intel Xeon 6975P-C).", "RPBE Fermi surface, in our DFT code (2 atoms): 5 s on 16 vCPUs (Intel Xeon 6975P-C).", "r²SCAN with spin–orbit coupling Fermi surface, in our DFT code (2 atoms): 11 s on 16 vCPUs (Intel Xeon 6975P-C).", "LAK Fermi surface, in our DFT code (2 atoms): 10 s on 16 vCPUs (Intel Xeon 6975P-C).", "TASK Fermi surface, in our DFT code (2 atoms): 7 s on 16 vCPUs (Intel Xeon 6975P-C).", "HSE06 Fermi surface, in our DFT code (2 atoms): 12 s on 16 vCPUs (Intel Xeon 6975P-C)."]}